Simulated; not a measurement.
{"property": "ideal tensile strength", "host": "LaAlO3", "host_structure": "rhombohedral perovskite", "load": "tension along [0 0 0 1]", "series": ["Ideal strengths of rhombohedral perovskite LaAlO3", "The ideal strength of rhombohedral perovskite crystals in tension along [0 0 0 1]"], "definition": "The crystal is stretched along [0 0 0 1], which is z, with its atoms and the other five stresses relaxed. The x axis is along [2 -1 -1 0]. The ideal strength is the first peak of the true stress against the engineering strain, along a path that keeps the cell's periodicity and the symmetry that the load leaves. It is an upper bound for a crystal with no defects, and real ones usually fail far below it.", "method": "r²SCAN, PBEsol and RPBE each relaxed the crystal and followed its own path, in VASP 6.6.1 (a patched build), in a cell of 10 atoms with 216 k-points and Gaussian smearing of 0.07 eV. All values are from plane waves to 600 eV and the PAW datasets La_GW, Al and O_GW_new. Stresses were corrected for the basis's Pulay stress. An optimiser of ours relaxed whatever the load's symmetry leaves free, until what was left should change the stress by about 1% or 0.02 GPa, though a point, even the peak, can be some 6% high where the crystal is about to give way. The highest point was then nudged, within that symmetry, and relaxed again more tightly. A fall of under 2% or 0.03 GPa isn't counted as a peak. The peak is the highest calculated point, so its strain can be off by half a step, and its stress can be about 2% low. HSE06 is a single point at r²SCAN's peak, on 27 k-points. Its stress is the slope of its energy along that path, with r²SCAN's change to the finer mesh added, so it only estimates its own peak. The runs had no spin. r²SCAN's path was tested near its highest stress, and further back if it was unstable there. The test took the phonons by finite displacements (Phonopy), at the 2 wavevectors of a supercell of 20 atoms with 32 k-points, and long waves in every direction from the elastic constants under that stress. It misses instabilities at other wavevectors, and any that has healed by that strain. Wavevectors are in the conventional cell's reciprocal vectors. A long wave's stiffness isn't given where a phonon at Γ is imaginary. Gaps are those on the k-mesh. There is no spin–orbit coupling, zero-point motion or temperature.", "known_errors": "On the cases calculated so far, the main method missed its check against published measurements, most of them taken from abstracts or at second hand: the limit in tension should be at least the strength of the best whiskers, nanowires and sheets, and was 2.4 times that at the median of 31 axes. But it was over 10% below in 5, mostly fcc metals along [1 1 0], whose measurements are themselves doubtful. Over all, the order was right in 84% of the pairs whose measurements differ by over 30%. In a sample of cases, a finer k-mesh with less smearing moved most peaks by under 1%, but several metals' by up to 7%. Where a curve pauses, the mesh can also decide whether that pause counts as the first peak, and so change the value severalfold. Single points in a second code, our DFT code, on the same structures gave most peak stresses within 2%, and all over 1 GPa within 6%. Where PBEsol's peak was estimated in the same way as HSE06's, as a test, it missed that functional's own by 1% at the median, but by over 10% in a few cases.", "peak_stress_GPa": {"r2SCAN": 58.0, "PBEsol": 54.4, "RPBE": 46.4, "HSE06": 57.6}, "strain_at_the_peak_percent": {"r2SCAN": 42.5, "PBEsol": 40.0, "RPBE": 40.0}, "how_the_path_ends": {"r2SCAN, PBEsol and RPBE": "The stress passes through a smooth peak."}, "peak_stress_over_modulus_under_this_load_r2SCAN": 0.147, "unstrained_crystal": {"space_group": "R-3c (167)", "conventional_cell_to_which_the_indices_refer": {"r2SCAN": {"a_ang": 5.365, "c_ang": 13.103, "gamma": 120.0}, "PBEsol": {"a_ang": 5.354, "c_ang": 13.047, "gamma": 120.0}, "RPBE": {"a_ang": 5.456, "c_ang": 13.295, "gamma": 120.0}}, "modulus_under_this_load_from_the_elastic_constants_r2SCAN_GPa": 394, "the_same_from_a_parabola_through_the_path's_first_three_points_r2SCAN_GPa": 397, "structure_r2SCAN": {"cell_ang": [[2.683, 1.549, 4.368], [-2.683, 1.549, 4.368], [0.0, -3.097, 4.368]], "atoms_ang": ["La 0.000 0.000 3.276", "La 0.000 0.000 9.827", "Al 0.000 0.000 0.000", "Al 0.000 0.000 6.551", "O 0.160 1.549 7.643", "O -1.421 -0.636 7.643", "O 1.261 -0.913 7.643", "O -0.160 -1.549 5.460", "O 1.421 0.636 5.460", "O -1.261 0.913 5.460"]}}, "path_r2SCAN": {"columns": ["strain_percent", "stress_GPa", "energy_meV_per_atom", "volume_change_percent", "strain_along_x_percent", "strain_along_y_percent", "the_La–O_bond_that_stretches_most_ang", "gap_eV"], "rows": ["0.0 | 0.01 | 0.0 | 0.0 | 0.0 | 0.0 | 2.682 | 4.39", "1.0 | 3.87 | 1.3 | 0.7 | -0.2 | -0.2 | 2.698 | 4.37", "2.5 | 9.26 | 8.0 | 1.6 | -0.4 | -0.4 | 2.723 | 4.33", "5.0 | 17.4 | 30.6 | 3.3 | -0.8 | -0.8 | 2.764 | 4.22", "7.5 | 24.6 | 65.7 | 4.9 | -1.2 | -1.2 | 2.806 | 4.06", "10.0 | 30.8 | 111.7 | 6.7 | -1.5 | -1.5 | 2.849 | 3.89", "12.5 | 36.1 | 166.8 | 8.7 | -1.7 | -1.7 | 2.895 | 3.8", "15.0 | 40.8 | 229.8 | 10.6 | -1.9 | -1.9 | 2.94 | 3.66", "17.5 | 44.6 | 299.5 | 12.5 | -2.2 | -2.2 | 2.985 | 3.56", "20.0 | 47.8 | 374.7 | 14.7 | -2.2 | -2.2 | 3.033 | 3.5", "22.5 | 50.6 | 454.5 | 16.8 | -2.3 | -2.3 | 3.08 | 3.38", "25.0 | 52.7 | 538.2 | 19.0 | -2.4 | -2.4 | 3.128 | 3.35", "27.5 | 54.6 | 624.9 | 21.1 | -2.5 | -2.5 | 3.174 | 2.97", "30.0 | 56.0 | 714.1 | 23.4 | -2.6 | -2.6 | 3.223 | 2.55", "32.5 | 57.0 | 805.0 | 25.7 | -2.6 | -2.6 | 3.272 | 2.15", "35.0 | 57.5 | 897.4 | 28.2 | -2.5 | -2.5 | 3.322 | 1.79", "37.5 | 57.9 | 990.6 | 30.7 | -2.5 | -2.5 | 3.371 | 1.42", "40.0 | 57.9 | 1084.3 | 33.2 | -2.5 | -2.5 | 3.422 | 1.11", "42.5 | 58.0 | 1178.0 | 35.6 | -2.4 | -2.4 | 3.471 | 0.78", "45.0 | 57.5 | 1271.6 | 38.2 | -2.4 | -2.4 | 3.522 | 0.52", "47.5 | 57.0 | 1364.6 | 40.9 | -2.3 | -2.3 | 3.572 | 0.26", "50.0 | 56.2 | 1456.7 | 43.5 | -2.2 | -2.2 | 3.622 | 0.0"]}, "tests_of_stability_r2SCAN": {"columns": ["strain_percent", "lowest_phonon"], "rows": ["1.0 | 0.73i THz at Γ", "2.5 | 1.64i THz at Γ", "5.0 | 2.55i THz at Γ", "7.5 | 3.21i THz at Γ", "12.5 | 4.10i THz at Γ", "20.0 | 6.12i THz at Γ", "30.0 | 9.53i THz at Γ"]}, "path_PBEsol_strain_percent_and_stress_GPa": "0.0 -0.01; 1.0 3.59; 2.5 8.65; 5.0 16.3; 7.5 23.0; 10.0 28.8; 12.5 33.8; 15.0 38.1; 17.5 41.8; 20.0 44.9; 22.5 47.4; 25.0 49.5; 27.5 51.1; 30.0 52.5; 32.5 53.4; 35.0 54.0; 37.5 54.3; 40.0 54.4; 42.5 54.2; 45.0 53.9; 47.5 53.3", "path_RPBE_strain_percent_and_stress_GPa": "0.0 0.01; 1.0 3.18; 2.5 7.64; 5.0 14.4; 7.5 20.2; 10.0 25.2; 12.5 29.6; 15.0 33.3; 17.5 36.4; 20.0 39.0; 22.5 41.1; 25.0 42.9; 27.5 44.1; 30.0 45.0; 32.5 45.8; 35.0 46.3; 37.5 46.3; 40.0 46.4; 42.5 46.1; 45.0 45.7; 47.5 44.9", "at_the_highest_stress_r2SCAN": {"space_group": "R-3c (167)", "stresses_xx_yy_zz_yz_xz_xy_GPa_tension_positive": [-0.02, -0.02, 58.0, 0.0, 0.0, 0.0], "bonds_in_the_cell_with_their_lengths_unstrained_and_here_ang": ["12 La–O: 2.68 to 3.47", "12 Al–O: 1.90 to 2.19", "6 La–O: 2.52 to 2.34"], "structure": {"cell_ang": [[2.617, 1.511, 6.224], [-2.617, 1.511, 6.224], [0.0, -3.022, 6.224]], "atoms_ang": ["La 0.000 0.000 4.668", "La 0.000 0.000 14.004", "Al 0.000 0.000 0.000", "Al 0.000 0.000 9.336", "O 0.279 1.511 10.892", "O -1.448 -0.514 10.892", "O 1.169 -0.997 10.892", "O -0.279 -1.511 7.780", "O 1.448 0.514 7.780", "O -1.169 0.997 7.780"]}}, "gaps_there_on_HSE06's_mesh_eV": {"HSE06": 1.5, "r2SCAN": 0.81}, "run_times": ["r²SCAN relaxation of the crystal, in VASP (10 atoms): 244 s on 32 vCPUs (Intel Xeon).", "r²SCAN relaxations along the path, in VASP, 2 runs (10 atoms): 905 to 1,215 s each on 32 vCPUs (AMD EPYC, Intel Xeon).", "HSE06 single point at the peak, in VASP (10 atoms): 1,145 s on 32 vCPUs (AMD EPYC).", "r²SCAN single point at the peak, in VASP (10 atoms): 43 s on 32 vCPUs (Intel Xeon).", "r²SCAN phonons and stiffness of the unstrained crystal, in VASP (20 atoms): 1,487 s on 32 vCPUs (Intel Xeon).", "r²SCAN phonons and stiffness of the strained crystal, in VASP, 7 runs (20 atoms): 1,368 to 4,883 s each on 32 vCPUs (AMD EPYC, Intel Xeon).", "PBEsol relaxation of the crystal, in VASP (10 atoms): 112 s on 32 vCPUs (AMD EPYC).", "PBEsol relaxations along the path, in VASP (10 atoms): 731 s on 32 vCPUs (AMD EPYC).", "RPBE relaxation of the crystal, in VASP (10 atoms): 162 s on 32 vCPUs (AMD EPYC).", "RPBE relaxations along the path, in VASP (10 atoms): 829 s on 32 vCPUs (Intel Xeon)."]}